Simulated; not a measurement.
{"subject": "Segregation of Zr to the (10-11)[1-210] symmetric tilt boundary of Ru (hcp)", "series": ["Guests at the (10-11)[1-210] symmetric tilt boundary of Ru (hcp), in which the guest changes", "Zr at the grain boundaries of Ru (hcp), in which the boundary changes", "Zr at the (10-11)[1-210] symmetric tilt boundary of hcp metals, in which the host changes"], "method": "Plane-wave PAW r²SCAN, at a cutoff of 450 eV, with no spin–orbit coupling, zero-point energy or entropy. The periodic cell has 140 sites and one guest for every 0.66 nm² of the boundary, 8.3 Å from its images. Its size is fixed, and its second boundary, whose atoms are held, is 14.4 Å away. The learned potential PET-MAD proposed forms at the boundary from 19 starts. r²SCAN relaxed 4 of those forms, mostly the likeliest to be lowest. The perfect crystal, in a cell of 96 sites, was searched likewise. The starts had the guest both on sites and in holes, and an atom that it replaces goes to the perfect crystal. A guest beside a vacancy wasn't tried, and a large one may lie lower there. Relaxations ran to 0.015 eV/Å, looser than the program's default, on 6 k-points with a Gaussian smearing of 0.25 eV. Each energy is a single point on 29 k-points, at a smearing of 0.15 eV, with a search for lower electronic states, extrapolated to no smearing. In those the program solves a few k-points and interpolates to the rest, which isn't its default, and the search's trials take a coarser mesh. The other cells' meshes are about as dense. The other methods are such single points on r²SCAN's lowest structures, scaled to their own volume of Ru: PBEsol (360 eV, lengths × 0.9954) and RPBE (360 eV, lengths × 1.0116). Neighbours are an element's atoms up to 1.25 times as far as its nearest. A segregation energy is a form's energy less that of the guest's lowest form in the perfect crystal, so a negative one means that the boundary binds it. Whether the guest would dissolve or precipitate isn't tested.", "known_errors": "In our tests on 14 cases in metals, twice the area moved the lowest segregation energy by 0.04 eV on average (6% of the mean size, and at most 0.20 eV), and the change in the work of separation by 0.05 eV on average (5% of the mean size, and at most 0.39 eV). Harder searches on other potentials found a form over 0.05 eV lower, in the bulk or at the boundary, in none of 40 random cases, and on the faces in 1 of 40.", "lab_check": "This sort missed its lab check, of segregation energies in metals. Differences between guests' enthalpies in one metal were off by 0.43 eV, or 139% of their measured size. The median of three of our higher-energy boundaries stood for a polycrystal. Ours is the lowest site's energy at 0 K, while a measurement is made hot, and averages over many sites.", "clean_boundary": {"method": "r²SCAN", "crystal": "hcp", "disorientation_deg": 57.59, "energy_J_m2": 0.591, "excess_volume_A": 0.06, "work_of_separation_J_m2": 5.73, "roomiest_hole_radius_A": 1.89, "roomiest_hole_radius_in_the_bulk_A": 1.89, "repeat_in_coincidence_cells": 1, "found_by": "A search of 1,969 trials on interatomic potentials, ranked by the learned PET-MAD, varied the grains' slide, the boundary's number of atoms and its repeat, at the crystal's composition. r²SCAN relaxed the lowest candidates, and this is the lowest of those that ended soundly, or the simplest that ties with it."}, "in_the_perfect_crystal": [{"form": "in place of Ru", "r²SCAN": {"site_without_the_guest": {"neighbours": "12 Ru at a mean 2.67 Å", "Voronoi_volume_A3": 13.5}, "guest_to_neighbours_A": {"Ru": [2.71, 2.71, 2.71, 2.71, 2.71, 2.71, 2.76, 2.76, 2.76, 2.76, 2.76, 2.77]}, "guest_Voronoi_volume_A3": 14.5, "largest_move_of_the_host_A": 0.07, "guest_Bader_charge_e": 1.58}}], "at_the_boundary": [{"form": "in place of Ru, on the plane (the roomiest site)", "such_places_per_nm2": 7.6, "r²SCAN": {"site_without_the_guest": {"neighbours": "13 Ru at a mean 2.75 Å", "Voronoi_volume_A3": 14.1}, "guest_to_neighbours_A": {"Ru": [2.67, 2.67, 2.67, 2.77, 2.77, 2.81, 2.81, 2.81, 2.81, 2.93, 2.93, 2.93, 2.93]}, "guest_Voronoi_volume_A3": 15.1, "largest_move_of_the_host_A": 0.08, "guest_Bader_charge_e": 1.6, "segregation_energy_eV": -0.59}}, {"form": "in place of Ru, 2.3 Å from the plane", "such_places_per_nm2": 15.21, "r²SCAN": {"site_without_the_guest": {"neighbours": "12 Ru at a mean 2.69 Å", "Voronoi_volume_A3": 13.7}, "guest_to_neighbours_A": {"Ru": [2.56, 2.66, 2.72, 2.72, 2.76, 2.76, 2.78, 2.78, 2.8, 2.8, 2.92, 2.92]}, "guest_Voronoi_volume_A3": 14.9, "largest_move_of_the_host_A": 0.11, "guest_Bader_charge_e": 1.58, "segregation_energy_eV": -0.25}}, {"form": "in place of Ru, 1.9 Å from the plane", "such_places_per_nm2": 15.21, "r²SCAN": {"site_without_the_guest": {"neighbours": "12 Ru at a mean 2.68 Å", "Voronoi_volume_A3": 13.6}, "guest_to_neighbours_A": {"Ru": [2.64, 2.69, 2.7, 2.74, 2.74, 2.75, 2.77, 2.77, 2.78, 2.79, 2.8, 2.8]}, "guest_Voronoi_volume_A3": 14.7, "largest_move_of_the_host_A": 0.12, "guest_Bader_charge_e": 1.57, "segregation_energy_eV": -0.07}}, {"form": "in place of Ru, on the plane (the tightest site)", "such_places_per_nm2": 7.6, "r²SCAN": {"site_without_the_guest": {"neighbours": "11 Ru at a mean 2.61 Å", "Voronoi_volume_A3": 13.0}, "guest_to_neighbours_A": {"Ru": [2.59, 2.59, 2.67, 2.67, 2.7, 2.7, 2.7, 2.7, 2.7, 2.75, 2.76]}, "guest_Voronoi_volume_A3": 14.1, "largest_move_of_the_host_A": 0.09, "guest_Bader_charge_e": 1.52, "segregation_energy_eV": 0.31}}], "lowest_form": {"segregation_energy_eV": {"r²SCAN": -0.59, "PBEsol": -0.61, "RPBE": -0.55}, "agreement": "The methods agree on the sign. In r²SCAN, PBEsol and RPBE the boundary binds the guest. They span 0.06 eV, or 10% of the largest."}, "cohesion": {"method": "The cell is parted at the weakest cut that was found for the clean boundary (others may be as weak) by 13 Å of vacuum, with a dipole correction, and relaxed. The change in the work of separation is the guest's energy on the faces less that in its lowest form at the boundary (Rice and Wang's measure), so a positive one strengthens it and a negative one embrittles it. This is ideal brittle parting, with no plasticity, and it matters only as far as the guest gathers there. r²SCAN relaxed 2 of the potential's forms on the faces.", "lab_check": "This sort passed its lab check, of the sign of a guest's effect on cohesion in metals. Most of those measurements are loose, and the size of the change is unchecked.", "with_the_guest_in_its_lowest_form_on_or_just_under_either_face": {"form": "in place of Ru, 0.4 Å beyond the outermost plane of a face", "r²SCAN": {"site_without_the_guest": {"neighbours": "8 Ru at a mean 2.63 Å"}, "guest_off_that_site_A": 0.45, "guest_to_neighbours_A": {"Ru": [2.64, 2.78, 2.78, 2.87, 2.87, 2.89, 2.89, 2.96]}, "largest_move_of_the_host_A": 0.08, "guest_Bader_charge_e": 1.48, "change_in_work_function_eV": -0.42, "segregation_energy_eV": -1.59}, "change_in_work_of_separation_eV_per_guest": {"r²SCAN": -1.01, "PBEsol": -1.08, "RPBE": -0.81}, "at_this_coverage": {"r²SCAN": {"J_m2": -0.25, "percent_of_the_clean_work": -4.3}}, "agreement": "The methods agree on the sign. In r²SCAN, PBEsol and RPBE it lowers the work of separation of the boundary. They span 0.27 eV, or 25% of the largest."}, "with_the_guest_left_where_that_cut_finds_it": {"form": "in place of Ru, 0.2 Å beyond the outermost plane of a face", "r²SCAN": {"site_without_the_guest": {"neighbours": "9 Ru at a mean 2.65 Å"}, "guest_off_that_site_A": 0.55, "guest_to_neighbours_A": {"Ru": [2.57, 2.79, 2.79, 2.79, 2.79, 2.86, 2.86, 3.12, 3.12]}, "largest_move_of_the_host_A": 0.13, "guest_Bader_charge_e": 1.51, "change_in_work_function_eV": -0.26, "segregation_energy_eV": -1.2}, "change_in_work_of_separation_eV_per_guest": {"r²SCAN": -0.62, "PBEsol": -0.68, "RPBE": -0.47}, "at_this_coverage": {"r²SCAN": {"J_m2": -0.15, "percent_of_the_clean_work": -2.6}}, "agreement": "The methods agree on the sign. In r²SCAN, PBEsol and RPBE it lowers the work of this parting, which isn't the easiest. They span 0.21 eV, or 31% of the largest."}}, "structure": {"about": "The lowest form at the boundary, relaxed in r²SCAN, in Å, from the guest outwards. The boundary is normal to z.", "cell": [[6.76, -4.863, 0.0], [6.76, 4.863, 0.0], [0.0, 0.0, 28.861]], "atoms": "Zr 0.00 0.00 0.00; Ru 0.00 2.67 0.00; Ru 1.37 -2.29 0.00; Ru -1.37 -2.29 0.00; Ru -2.77 -0.02 0.00; Ru 2.77 -0.02 0.00; Ru 1.38 1.47 1.96; Ru 1.38 1.47 -1.96; Ru -1.38 1.47 -1.96; Ru -1.38 1.47 1.96; Ru 1.36 -1.17 2.31; Ru 1.36 -1.17 -2.31; Ru -1.36 -1.17 2.31; Ru -1.36 -1.17 -2.31; Ru 2.68 2.58 0.00; Ru -2.68 2.58 0.00; Ru 0.00 -3.42 1.89; Ru 0.00 -3.43 -1.89; Ru 0.00 0.34 3.98; Ru 0.00 0.34 -3.98; Ru 0.00 3.70 -2.30; Ru 0.00 3.70 2.30; Ru 4.05 1.42 1.90; Ru 4.05 1.42 -1.90; Ru -4.05 1.42 -1.90; Ru -4.05 1.42 1.90; Ru -4.05 -1.14 -2.27; Ru -4.05 -1.14 2.27; Ru 4.05 -1.14 2.27; Ru 4.05 -1.14 -2.27; Ru 2.70 0.34 -4.00; Ru 2.70 0.34 4.00; Ru -2.70 0.34 -4.00; Ru -2.70 0.34 4.00; Ru 0.00 -2.29 4.31; Ru 0.00 -2.29 -4.31; Ru -1.35 2.59 4.33; Ru -1.35 2.59 -4.33; Ru 1.35 2.59 4.33; Ru 1.35 2.59 -4.33; Ru 5.41 -0.02 0.00; Ru -5.41 -0.02 0.00; Ru -2.71 -2.27 -4.32; Ru -2.71 -2.27 4.32; Ru 2.71 -2.28 4.32; Ru 2.71 -2.27 -4.32; Ru 1.35 -0.79 6.03; Ru 1.35 -0.79 -6.03; Ru -1.35 -0.79 -6.03; Ru -1.35 -0.79 6.03; Ru 0.00 1.45 -6.37; Ru 0.00 1.45 6.37; Ru 5.40 0.34 -3.99; Ru 5.40 0.34 3.99; Ru -5.40 0.34 3.99; Ru -5.40 0.34 -3.99; Ru -2.71 1.46 -6.38; Ru -2.71 1.46 6.38; Ru 2.71 1.46 -6.38; Ru 2.71 1.46 6.38; Ru 0.00 4.08 6.03; Ru 0.00 4.08 -6.03; Ru 4.06 -0.79 6.04; Ru -4.06 -0.79 -6.04; Ru -4.06 -0.79 6.04; Ru 4.06 -0.79 -6.04; Ru -1.35 -3.41 -6.38; Ru 1.35 -3.41 -6.38; Ru -1.35 -3.41 6.38; Ru 1.35 -3.41 6.38; Ru 0.00 -1.92 8.08; Ru 0.00 -1.92 -8.08; Ru -1.35 0.33 -8.43; Ru 1.35 0.33 -8.43; Ru -1.35 0.33 8.43; Ru 1.35 0.33 8.43; Ru 1.35 2.95 -8.08; Ru -1.35 2.95 -8.08; Ru 1.35 2.95 8.08; Ru -1.35 2.95 8.08; Ru -2.70 -1.91 8.08; Ru -2.70 -1.91 -8.08; Ru 2.70 -1.91 8.08; Ru 2.70 -1.91 -8.08; Ru -4.06 0.33 -8.42; Ru -4.05 0.33 8.42; Ru 4.06 0.33 -8.42; Ru 4.06 0.33 8.43; Ru 0.00 -4.53 -8.42; Ru 0.00 -4.53 8.43; Ru 0.00 1.82 -10.14; Ru 0.00 1.82 10.14; Ru 0.00 -0.80 -10.46; Ru 0.00 -0.80 10.46; Ru -2.70 1.82 -10.14; Ru 2.70 1.82 -10.14; Ru -2.70 1.82 10.14; Ru 2.70 1.82 10.14; Ru -1.35 -3.05 -10.14; Ru 1.35 -3.05 -10.14; Ru -1.35 -3.04 10.14; Ru 1.35 -3.04 10.14; Ru -2.70 -0.80 -10.46; Ru -2.70 -0.80 10.46; Ru 2.71 -0.80 -10.46; Ru 2.71 -0.80 10.46; Ru -5.41 -0.80 -10.46; Ru -5.41 -0.80 10.46; Ru 5.41 -0.80 -10.46; Ru 5.41 -0.80 10.46; Ru 1.35 0.69 -12.16; Ru -1.35 0.69 -12.16; Ru 1.35 0.69 12.16; Ru -1.35 0.69 12.16; Ru -1.35 -1.89 -12.55; Ru 1.35 -1.89 -12.55; Ru -1.35 -1.89 12.55; Ru 1.35 -1.89 12.55; Ru -4.06 0.69 -12.16; Ru -4.06 0.69 12.16; Ru 4.06 0.69 -12.16; Ru 4.06 0.69 12.16; Ru 0.00 -4.17 -12.16; Ru 0.00 -4.17 12.16; Ru 0.00 2.98 -12.55; Ru 0.00 2.98 12.55; Ru -4.05 -1.89 -12.55; Ru -4.05 -1.89 12.55; Ru 4.06 -1.89 -12.55; Ru 4.06 -1.89 12.55; Ru 0.00 -0.46 14.43; Ru -1.35 1.78 14.43; Ru 1.35 1.78 14.43; Ru -2.70 -0.46 14.43; Ru 2.71 -0.46 14.43; Ru 0.00 -3.08 14.43; Ru -4.05 1.78 14.43; Ru 4.06 1.78 14.43; Ru -5.41 -0.46 14.43; Ru 5.41 -0.46 14.43"}, "run_times": ["relaxations with the learned potential PET-MAD, which propose the guest's sites, 3 runs (96 to 140 atoms): 101 to 193 s each on 16 vCPUs (AMD EPYC, Intel Xeon).", "r²SCAN relaxation, 10 runs (96 to 140 atoms): 79 to 1,320 s each on 8 vCPUs (AMD EPYC, Intel Xeon).", "r²SCAN single point, with a search for lower electronic states, in the DFT code, 2 runs (96 atoms): 659 to 694 s each on 8 vCPUs (AMD EPYC).", "PBEsol stresses of the perfect crystal, for its lattice, in the DFT code (2 atoms): 13 s on 16 vCPUs (AMD EPYC).", "PBEsol single point, with a search for lower electronic states, in the DFT code, 2 runs (96 atoms): 295 to 982 s each on 8 vCPUs (AMD EPYC, Intel Xeon).", "RPBE stresses of the perfect crystal, for its lattice, in the DFT code (2 atoms): 13 s on 16 vCPUs (AMD EPYC).", "RPBE single point, with a search for lower electronic states, in the DFT code, 2 runs (96 atoms): 255 to 483 s each on 8 vCPUs (AMD EPYC).", "r²SCAN single point, with a search for lower electronic states, in the DFT code (140 atoms): 46 s on one H100.", "r²SCAN single point, with a search for lower electronic states, in the DFT code, 6 runs (140 atoms): 883 to 3,356 s each on 16 vCPUs (AMD EPYC, Intel Xeon).", "PBEsol single point, with a search for lower electronic states, in the DFT code (140 atoms): 634 s on 16 vCPUs (Intel Xeon).", "PBEsol single point, with a search for lower electronic states, in the DFT code, 2 runs (140 atoms): 20 to 44 s each on one H200.", "RPBE single point, with a search for lower electronic states, in the DFT code (140 atoms): 603 s on 16 vCPUs (AMD EPYC).", "RPBE single point, with a search for lower electronic states, in the DFT code, 2 runs (140 atoms): 31 to 36 s each on one H200.", "r²SCAN relaxation (140 atoms): 17 s on one H100.", "r²SCAN relaxation, 3 runs (140 atoms): 326 to 341 s each on 16 vCPUs (AMD EPYC).", "r²SCAN single point, with a search for lower electronic states, in the DFT code (140 atoms): 73 s on one H200.", "PBEsol single point, with a search for lower electronic states, in the DFT code, 2 runs (140 atoms): 38 to 41 s each on one H100.", "RPBE single point, with a search for lower electronic states, in the DFT code, 2 runs (140 atoms): 36 to 52 s each on one H100."]}